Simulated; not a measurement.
{"formula": "AlPSe4", "space_group": "P-42c", "property": "phonon spectrum", "method": {"name": "harmonic phonons by finite displacements in r²SCAN+rVV10", "program": "The DFT code for the forces and phonopy 4.13 for the interpolation, with our own scripts for the force constants and sums", "known_error": "In our tests of r²SCAN on insulators without moments, the highest optical frequency at Γ, without any longitudinal shift, was typically 1.3% from the measured one (91 crystals) and the entropy at 298 K 1.2% (62), with nine in ten within about 6 and 4%, but one soft polar mode was 30% too low."}, "notes": ["The force constants are from frozen waves at 6 distinct wavevectors, on a superlattice that is at least 12 Å across.", "The LO–TO splitting is from Born charges and ε∞ found by perturbation theory with r²SCAN.", "The sums over the modes are given whether or not the crystal survives to each temperature, and leave out anharmonicity and thermal expansion.", "An instability between the calculated wavevectors could be missed, as could a weak one to a uniform strain.", "The Debye temperature is that of a Debye spectrum with the same mean frequency, and can lie far from the usual one, which rests on the sound waves.", "The dispersion's lines are in the reciprocal axes of the conventional cell, and run from Γ up to the wave that doubles the primitive cell. A point with * is interpolated, which is least sure for the lowest branches, and can make a real mode imaginary. At ζ = 0 the longitudinal modes have their shift for that direction.", "The remaining notes are on the crystal's structure and ground state.", "The gap in r²SCAN+rVV10 is typically 20 to 30% too narrow, by our tests."], "caution": "Some of these results are doubtful; see the notes after them.", "values": {"has_imaginary_modes": false, "highest_frequency_cm-1": 480, "optical_frequencies_at_gamma_cm-1": [47, 47, 56, 56, 56, 78, 84, 85, 85, 88, 94, 117, 117, 129, 138, 194, 195, 199, 199, 236, 238, 305, 309, 310, 310, 364, 364, 434, 437, 437, 443, 480, 480], "frequencies_at_zone_boundary_cm-1": {"X": [22, 36, 37, 41, 43, 51, 59, 68, 71, 82, 82, 87, 88, 118, 124, 124, 134, 136, 138, 194, 199, 224, 226, 236, 306, 310, 315, 316, 364, 431, 434, 440, 444, 445, 461, 474], "Z": [25, 25, 38, 38, 40, 40, 56, 56, 79, 79, 85, 85, 94, 94, 118, 118, 134, 134, 195, 195, 199, 199, 237, 237, 310, 310, 310, 310, 364, 364, 439, 439, 445, 445, 476, 476], "R": [29, 33, 38, 38, 44, 47, 60, 68, 72, 83, 85, 86, 88, 118, 124, 126, 133, 134, 137, 194, 199, 224, 226, 236, 307, 310, 315, 316, 364, 432, 438, 438, 441, 445, 456, 474], "A": [42, 42, 43, 43, 58, 58, 70, 70, 72, 72, 80, 80, 119, 119, 130, 130, 132, 132, 138, 138, 224, 224, 226, 226, 315, 315, 315, 315, 427, 427, 441, 441, 447, 447, 450, 450], "M": [42, 46, 46, 46, 48, 60, 68, 68, 68, 71, 81, 81, 119, 125, 127, 127, 131, 131, 139, 139, 222, 225, 226, 226, 313, 315, 315, 317, 426, 426, 434, 448, 448, 448, 450, 453]}, "dispersion_cm-1": {"(ζ, 0, 0)": {"ζ = 0": [0, 0, 0, 47, 48, 56, 56, 56, 78, 84, 85, 86, 88, 94, 117, 118, 129, 138, 194, 195, 199, 199, 236, 238, 305, 309, 310, 310, 364, 405, 434, 437, 439, 443, 480, 480], "ζ = 1/4*": [14, 25, 38, 41, 52, 54, 54, 73, 75, 78, 81, 87, 87, 91, 119, 122, 132, 139, 169, 194, 199, 214, 233, 237, 306, 310, 311, 313, 364, 417, 434, 439, 441, 443, 473, 477], "ζ = 1/2": [22, 36, 37, 41, 43, 51, 59, 68, 71, 82, 82, 87, 88, 118, 124, 124, 134, 136, 138, 194, 199, 224, 226, 236, 306, 310, 315, 316, 364, 431, 434, 440, 444, 445, 461, 474]}, "(ζ, ζ, 0)": {"ζ = 0": [0, 0, 0, 47, 48, 56, 56, 56, 78, 84, 85, 86, 88, 94, 117, 118, 129, 138, 194, 195, 199, 199, 236, 238, 305, 309, 310, 310, 364, 405, 434, 437, 439, 443, 480, 480], "ζ = 1/4*": [34, 35, 44, 44, 48, 56, 72, 72, 74, 78, 79, 80, 85, 88, 122, 125, 134, 139, 169, 169, 214, 215, 232, 233, 309, 312, 313, 314, 390, 410, 434, 442, 443, 446, 468, 470], "ζ = 1/2": [42, 46, 46, 46, 48, 60, 68, 68, 68, 71, 81, 81, 119, 125, 127, 127, 131, 131, 139, 139, 222, 225, 226, 226, 313, 315, 315, 317, 426, 426, 434, 448, 448, 448, 450, 453]}, "(0, 0, ζ)": {"ζ = 0": [0, 0, 0, 47, 47, 56, 56, 56, 78, 84, 85, 85, 91, 94, 117, 117, 129, 139, 194, 195, 199, 199, 236, 238, 309, 310, 310, 310, 364, 364, 437, 437, 443, 447, 480, 480], "ζ = 1/4*": [15, 15, 20, 45, 45, 51, 56, 56, 78, 82, 85, 85, 92, 94, 117, 117, 130, 138, 195, 195, 199, 199, 236, 237, 309, 310, 310, 310, 364, 364, 438, 438, 444, 447, 478, 478], "ζ = 1/2": [25, 25, 38, 38, 40, 40, 56, 56, 79, 79, 85, 85, 94, 94, 118, 118, 134, 134, 195, 195, 199, 199, 237, 237, 310, 310, 310, 310, 364, 364, 439, 439, 445, 445, 476, 476]}}, "density_of_states": {"bin_width_cm-1": 25, "percent_of_modes": [1, 12, 11, 13, 5, 9, 2, 2, 6, 6, 0, 0, 11, 0, 1, 2, 2, 12, 5, 1]}, "mean_frequency_cm-1": 205, "mean_frequency_by_element_cm-1": {"Al": 309, "P": 373, "Se": 137}, "debye_temperature_of_the_mean_frequency_K": 393, "widest_gap_cm-1": 67, "branch_groups": [{"branches": 24, "range_cm-1": [0, 238], "kinetic_energy_percent": {"Se": 91}}, {"branches": 4, "range_cm-1": [305, 317], "kinetic_energy_percent": {"Al": 64, "Se": 22, "P": 14}}, {"branches": 8, "range_cm-1": [364, 480], "kinetic_energy_percent": {"P": 55, "Al": 28, "Se": 16}}], "zero_point_energy_meV_per_atom": 38.1, "vibrational_free_energy_meV_per_atom": {"50 K": 37, "100 K": 31, "200 K": 10, "298 K": -21, "600 K": -158, "1000 K": -398}, "vibrational_entropy_J_per_K_mol_atoms": {"50 K": 6.4, "100 K": 14.3, "200 K": 26.3, "298 K": 34.7, "600 K": 51.1, "1000 K": 63.6}, "isochoric_heat_capacity_J_per_K_mol_atoms": {"50 K": 8.8, "100 K": 14.3, "200 K": 20.0, "298 K": 22.3, "600 K": 24.2, "1000 K": 24.7}, "isochoric_specific_heat_at_298_K_J_per_g_K": 0.358, "mean_on_site_force_constant_N_per_m": {"Al": 177, "P": 286, "Se": 136}, "rms_displacement_along_one_axis_at_298_K_Å": {"Al": 0.142, "P": 0.127, "Se": 0.151}, "rms_displacement_along_one_axis_at_0_K_Å": {"Al": 0.058, "P": 0.05, "Se": 0.051}, "rms_displacement_by_axis_at_298_K_Å": {"Al": {"c": 0.156, "perpendicular to c": 0.134}, "P": {"c": 0.135, "perpendicular to c": 0.122}, "Se": {"c": 0.163, "perpendicular to c": 0.144}}}, "structure": {"cell": {"a": 6.046, "c": 9.042}, "sites": [["Al", "2a", 0, 0, 0.25], ["P", "2b", 0.5, 0, 0.25], ["Se", "8n", 0.2048, 0.271, 0.6134]], "relaxed_in": "r²SCAN+rVV10", "starting_structure": "a guess, made by putting other elements into another crystal's structure, and relaxing or resizing it with learned potentials"}, "ground_state": {"method": "r²SCAN+rVV10", "program": "dft", "energy_above_hull_meV_per_atom": 0, "magnetic_order": "none"}, "notes_on_the_results": {"notes": ["The optical frequencies at Γ are without the shift of the longitudinal modes, which takes none above the highest.", "The zone's boundary is listed only where a wave doubles the cell. The softest mode there has 89% of its kinetic energy on Se, and moves the atoms mostly perpendicular to c. Se moves furthest.", "The displacements are rough, since they rest on long waves that slide layers, chains or molecules past one another."]}, "run_times": {"this_property": ["r²SCAN+rVV10 single point (12 atoms, 64 k-points): 21 s on 4 vCPUs (AMD EPYC).", "r²SCAN+rVV10 single point, 47 runs: from 9 s (12 atoms, 64 k-points) to 25 s (24 atoms, 32 k-points) on 16 vCPUs (AMD EPYC), summing to 13 min.", "r²SCAN DFPT permittivity and Born charges with their ground state (12 atoms, 75 k-points, further k-points of its own for the field's response): 15 s on 16 vCPUs (AMD EPYC).", "phonopy, phonon spectrum and thermal properties from given force constants (12 atoms): 2 s on 4 vCPUs (AMD EPYC).", "phonopy, phonon density of states from given force constants (12 atoms): 2 s on 4 vCPUs (AMD EPYC).", "phonopy, phonon dispersion from given force constants (12 atoms): 2 s on 4 vCPUs (AMD EPYC).", "Together these used 3.5 vCPU-hours."]}}